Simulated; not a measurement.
{"property": "nucleation of a metal on a surface: a small cluster, flat against heaped", "metal": "Ru", "atoms": 2, "substrate": "Ag(111)", "series": ["Ru clusters on Ag(111), by the number of atoms", "Clusters of 2 atoms on Ag(111), by the metal", "Clusters of 2 Ru atoms, by the substrate"], "slab": "The slab was cut from the bulk crystal, and its lowest 32 atoms are held. Its cell has 64 atoms.", "method": "Plane-wave PAW DFT, with a dipole correction, a 3×3 k-mesh and 0.15 eV of Gaussian smearing, from which the energies are extrapolated to none. r²SCAN+rVV10 (cutoff 450 eV) chose the structures. RPBE (420 eV) and PBEsol (420 eV) relaxed those again wherever they give a value, with no wider search. Each of these has its own lattice constant. In the DFT code each final energy had a search for lower electronic states with collinear spins, which doesn't try every magnetic order. There is no spin–orbit, zero-point or thermal term, and no vibrations were calculated. The free atom is in each method's lowest state, which needn't be the real atom's.", "search": "The learned potentials PET-MAD-S v1.6.0 and PET-OMat-S v1.0.0 (with D3) relaxed 200 random, grown and altered starts, and any that split or came within 4.3 Å of its periodic image was dropped. r²SCAN+rVV10 at 450 eV on a 2×2 k-mesh shifted off Γ began to relax 7 of their low structures, and went on with 4, of which 2 had the full settings. A potential also chose some of the relaxations' steps, but every structure here ends on DFT's own forces (at most 0.06 eV/Å, or 0.08 in the other relaxed methods).", "definitions": "A cluster is heaped if an atom sits on top of others, or stands over 1.2 Å above one and clearly further from the slab, so an upright one counts. Any other is called flat, and can be tilted, puckered or even three-dimensional. Either may be a saddle. One under which a bond of the slab has parted counts apart, as reacted. Reactions, alloying and defects weren't searched for. But for their difference, the energies are of the lower of flat and heaped, and a positive binding is a gain.", "known_errors": "This method missed our own marks against measurements. In r²SCAN+rVV10, dimers' binding on metals had a median error of 47% (0.09 eV; always guessing the measured median gives 34%), too strong in 6 of 14, with the right sign in 10 of 11 changes over 0.1 eV. Lone atoms' binding, nearly all on metals, had a median error of 26% (0.53 eV; always guessing the measured median gives 15%), too strong in 21 of 26, with the right sign in 48 of 62 changes over 0.1 eV. Whether the flat cluster of six is the lower gave the observed wetting in 50 of 59 pairs, and wrongly said 'wets' in 9 and 'does not wet' in 0, while guessing that metals alone are wetted gets 50. No nitride, silica or passivated face was among these. A search of twice the effort from another seed, on 25 random pairs of this sort, ended over 0.1 eV lower for 8 of 129 structures and as much higher for 1 (by at most 1.2 eV, or 11% of that one's binding against free atoms). It found 6 forms that the first hadn't, and missed 3. With a denser mesh (and a metal one layer thicker) or a wider sheet, the binding per atom of 12 clusters of four against free atoms moved by at most 0.09 eV (2%). Heaped less flat moved by at most 0.11 eV (10% of its mean size), but for one case whose new search missed the lowest heap, by 2.0 eV.", "energies_eV": {"binding per atom, against lone adatoms": {"r²SCAN+rVV10": 0.86, "RPBE": 1.03, "PBEsol": 1.24}, "binding of the last atom, against a lone adatom": {"r²SCAN+rVV10": 1.73, "RPBE": 2.05, "PBEsol": 2.48}, "energy per atom over the bulk metal": {"r²SCAN+rVV10": 3.13, "RPBE": 2.99, "PBEsol": 3.48}, "binding per atom, against free atoms": {"r²SCAN+rVV10": 3.54, "RPBE": 2.98, "PBEsol": 4.29}}, "agreement_on_the_sign": {"binding per atom, against lone adatoms": "all 3 methods agree"}, "forms_not_found": {"heaped": "The potentials' search gave no heaped structure, so DFT tried none."}, "structures_in_r²SCAN+rVV10": {"surface_cell_ang": [[11.53, 0.0], [5.77, 9.99]], "flat": {"shape": "a line", "raised_atoms": 0, "distances_between_neighbours_ang": [2.29], "each_atom's_nearest_in_the_slab_ang": ["Ag 2.67, Ag 2.70, Ag 2.96", "Ag 2.71, Ag 2.74, Ag 2.78"], "heights_over_the_clean_slab's_highest_atom_but_H_ang": [2.06, 2.1], "largest_move_of_a_slab_atom_but_H_ang": 0.21, "bader_charge_e": 0.11, "atoms'_Hirshfeld_moments_muB": [2.4, 2.4], "moment_of_the_cell_muB": 4.9, "work_function_eV": 4.18, "binding_within_the_cluster_lifted_off_and_frozen_eV": 2.8, "binding_of_that_frozen_cluster_to_the_slab_eV": 4.29, "distance_to_its_periodic_image_ang": 9.3, "atoms_from_its_middle_ang": ["Ru 0.80 0.82 -0.02", "Ru -0.80 -0.82 0.02"], "nearest_slab_atoms_ang": ["Ag 2.36 0.56 -2.17", "Ag -0.72 0.65 -2.25", "Ag -2.10 -1.94 -2.11", "Ag 0.84 -1.88 -1.95", "Ag 0.82 3.03 -1.99"]}}, "lone_adatom": {"binding_against_the_free_atom_eV": {"r²SCAN+rVV10": 2.68, "RPBE": 1.96, "PBEsol": 3.05}, "in_r²SCAN+rVV10": {"each_atom's_nearest_in_the_slab_ang": ["Ag 2.68, Ag 2.68, Ag 2.68"], "heights_over_the_clean_slab's_highest_atom_but_H_ang": [2.0], "largest_move_of_a_slab_atom_but_H_ang": 0.08, "bader_charge_e": 0.17, "atoms'_Hirshfeld_moments_muB": [2.9], "moment_of_the_cell_muB": 2.9, "work_function_eV": 4.17}}, "free_atom's_unpaired_electrons": {"r²SCAN+rVV10": 4.0, "RPBE": 4.0, "PBEsol": 4.0}, "bulk_metal_cohesive_energy_eV": {"r²SCAN+rVV10": 6.67, "RPBE": 5.98, "PBEsol": 7.77}, "clean_slab_in_r²SCAN+rVV10": {"work_function_eV": 4.53}, "run_times": ["search for a cluster's structures on the learned potential PET-MAD-S v1.6.0, 2 runs (65 to 66 atoms): 189 to 385 s each on 8 vCPUs (AMD EPYC).", "search for a cluster's structures on the learned potential PET-OMat-S v1.0.0, 2 runs (65 to 66 atoms): 84 to 144 s each on 8 vCPUs (AMD EPYC).", "r²SCAN+rVV10 points of a first look at a cluster (first steps chosen on PET-MAD-S v1.6.0, corrected to them), in the DFT code, 5 runs (65 to 66 atoms): 227 to 788 s each on 8 vCPUs (AMD EPYC, Intel Xeon).", "r²SCAN+rVV10 points of a first look at a cluster (first steps chosen on PET-OMat-S v1.0.0, corrected to them), in the DFT code, 6 runs (65 to 66 atoms): 207 to 677 s each on 8 vCPUs (AMD EPYC, Intel Xeon).", "r²SCAN+rVV10 points that relax a cluster (first steps chosen on PET-MAD-S v1.6.0, corrected to them), in the DFT code, 2 runs (66 atoms): 798 to 927 s each on 8 vCPUs (Intel Xeon).", "r²SCAN+rVV10 points that relax a cluster, with the search for lower states (first steps chosen on PET-OMat-S v1.0.0, corrected to them), in the DFT code, 4 runs (65 to 66 atoms): 473 to 1,487 s each on 16 vCPUs (AMD EPYC, Intel Xeon).", "RPBE points that relax a cluster, with the search for lower states (first steps chosen on PET-OMat-S v1.0.0, corrected to them), in the DFT code, 2 runs (65 to 66 atoms): 429 to 991 s each on 16 vCPUs (Intel Xeon).", "PBEsol points that relax a cluster, with the search for lower states (first steps chosen on PET-OMat-S v1.0.0, corrected to them), in the DFT code, 2 runs (65 to 66 atoms): 338 to 684 s each on 16 vCPUs (AMD EPYC, Intel Xeon).", "r²SCAN+rVV10 single points of a cluster lifted off its slab, with the search for lower states, in the DFT code (2 atoms): 108 s on 8 vCPUs (AMD EPYC).", "r²SCAN+rVV10 relaxation of a bulk metal in the DFT code, 2 runs (1 to 2 atoms): 8 to 12 s each on 8 vCPUs (AMD EPYC).", "r²SCAN+rVV10 relaxation of a clean slab (64 atoms): 332 s on 16 vCPUs (AMD EPYC).", "test of whether clusters break a slab's bonds, on the learned potential PET-MAD-S v1.6.0 (68 atoms): 209 s on 4 vCPUs (AMD EPYC).", "test of whether clusters break a slab's bonds, on the learned potential PET-OMat-S v1.0.0 (68 atoms): 108 s on 4 vCPUs (AMD EPYC).", "RPBE relaxation of a bulk metal in the DFT code, 2 runs (1 to 2 atoms): 8 s each on 8 vCPUs (AMD EPYC).", "RPBE relaxation of a clean slab, 2 runs (64 atoms): 20 to 197 s each on 16 vCPUs (AMD EPYC).", "PBEsol relaxation of a bulk metal in the DFT code, 2 runs (1 to 2 atoms): 8 s each on 8 vCPUs (AMD EPYC).", "PBEsol relaxation of a clean slab, 2 runs (64 atoms): 19 to 202 s each on 16 vCPUs (AMD EPYC).", "r²SCAN+rVV10 single point of a clean slab, with the search for lower states, in the DFT code (64 atoms): 331 s on 16 vCPUs (AMD EPYC).", "r²SCAN+rVV10 states of a free atom in the DFT code (1 atoms): 40 s on 8 vCPUs (AMD EPYC).", "RPBE single point of a clean slab, with the search for lower states, in the DFT code (64 atoms): 211 s on 16 vCPUs (AMD EPYC).", "RPBE states of a free atom in the DFT code (1 atoms): 16 s on 8 vCPUs (AMD EPYC).", "PBEsol single point of a clean slab, with the search for lower states, in the DFT code (64 atoms): 175 s on 16 vCPUs (AMD EPYC).", "PBEsol states of a free atom in the DFT code (1 atoms): 14 s on 8 vCPUs (AMD EPYC)."]}